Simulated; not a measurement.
{"subject": "Diffusion of Ag along the coincidence interface of Cu(111) with C-terminated 3C-SiC(-1-1-1)", "series": ["Solutes and the host's own atoms diffusing along the coincidence interface of Cu(111) with C-terminated 3C-SiC(-1-1-1), in which the moving element changes", "Diffusion of Ag along interfaces of Cu (fcc), in which the liner or cap changes"], "method": "Plane-wave PAW r²SCAN, at a cutoff of 450 eV, with no spin–orbit coupling, zero-point energy, tunnelling or entropy. The periodic cell has 163 sites and one defect, 9.1 Å from its images. Its size is fixed, as are the atoms at its second interface, 14.4 Å away through the Cu and 10.3 Å on the other side. The perfect crystal's cell has 108 sites, and meshes that are about as dense. A learned potential proposed the defect's forms and the hops between them, some of several atoms at once, from 4.5 Å into the Cu, where heights are negative, to 1.0 Å beyond the interface. The guest wasn't tried on the sites of the SiC or inside that, where it may lie lower. An optimiser of ours then relaxed on r²SCAN's forces the forms that might be lowest, and the forms and saddles of the lowest routes, aiming at 0.03 eV/Å, on 6 k-points and with a Gaussian smearing of 0.25 eV. Those runs had no spin. It passed by those of the host's hops that the potential, corrected by the case's DFT results, put about 0.3 eV or more under their route's top. Hops in which atoms pass from site to site in a ring round the cell were left out. Each relaxed hop was traced from end to end, in steps that move no atom by more than about 1 Å, so a short one may have no points but its ends and its top. No frequencies were calculated. Each energy is a single point on 34 k-points, with a search for lower electronic states, extrapolated from a smearing of 0.15 eV. There the program solves a few k-points and interpolates to the rest, and the search's trials take a coarser mesh. The other methods are such single points on r²SCAN's deciding structures, on 34 k-points, scaled to their own volume of Cu: PBEsol (390 eV, lengths × 0.9964) and RPBE (390 eV, lengths × 1.0269). Lengths, charges and moments are r²SCAN's. A route is a chain of hops that carries Ag on without end, at least partly along the named direction, and its migration barrier is its highest point over that defect's lowest form. A guest and its vacancy or extra atom travel together, within about half the cell's width, so routes on which they part are left out. Each activation energy counts from the lowest state in its own cell, so where the interface binds the mover it can have a higher one than the crystal and still carry more. An activation energy adds the cost of forming that defect from the lowest state of Ag in the same cell, with the host's atoms taken from or given to the perfect crystal.", "known_errors": "In random cases without a gap, a second search, twice as hard and on another potential, changed the easiest direction's value by 0.03 eV on average (2% of the mean value), and by over 0.1 eV in 4 of 32, and the other direction's by 0.02 eV on average (1% of the mean value), and by over 0.1 eV in 3 of 32. In tests, mostly of metals' grain boundaries, a new search in a cell of about twice the area changed the easiest direction's value by 0.15 eV on average (8% of the mean value), and by over 0.1 eV in 7 of 12, and the other direction's by 0.13 eV on average (6% of the mean value), and by over 0.1 eV in 3 of 11. One ordered boundary or interface at 0 K isn't a real one, which is more disordered and has many routes.", "lab_check": "This sort missed its lab check, of activation energies along wires' interfaces. Differences between liners or caps were off by 0.39 eV, or 128% of their measured size. Real liners and caps are often amorphous, and ours are crystals.", "clean_interface": {"method": "r²SCAN", "surface_cells_of_wire_and_partner": [13, 9], "angle_between_their_shortest_lattice_vectors_deg": 13.9, "wire_strain_percent": 0, "partner_principal_strains_percent": [-1.4, -1.4], "wire_thickness_A": 14.4, "partner_thickness_A": 10.3, "wire_atoms_in_a_full_layer": 13, "wire_atoms_added_at_the_interface": 0, "wires_outer_layers": [{"atoms": 13, "spacing_from_the_partners_first_layer_A": 1.86}], "pairs_across_the_interface": {"Cu-C": {"shortest_A": 1.98, "within_2.5_A": {"pairs_per_nm2": 26.4, "mean_A": 2.25}}, "Cu-Si": {"shortest_A": 2.51, "within_2.92_A": {"pairs_per_nm2": 16.7, "mean_A": 2.69}}}, "work_of_separation_J_m2": 3.07, "work_of_parting_one_layer_within_the_wire_J_m2": 3.39, "found_by": "learned potentials' searches over translations and the number of the wire's atoms, with the lowest forms relaxed in r²SCAN. The orientation and termination were chosen, and the interface was kept sharp."}, "doubts": ["Some of these results are doubtful; see the notes after them."], "in_the_perfect_crystal": [{"defect": "Ag on a site", "searched": {"PET-MAD": {"starts": 5, "forms": 1}, "r²SCAN": {"forms": 1}}, "forms": [{"form": "A", "Ag": {"neighbours_A": {"Cu": [2.59, 2.59, 2.59, 2.59, 2.59, 2.59, 2.59, 2.59, 2.59, 2.59, 2.59, 2.59]}, "next_atom_beyond_those_A": 3.57, "Voronoi_volume_A3": 12.3, "from_the_nearest_Cu_site_A": 0.0, "Bader_charge_e": -0.17}, "over_the_lowest_form_eV": {"r²SCAN": 0.0}}], "lowest_form_over_the_lowest_state_of_Ag_here_eV": {"r²SCAN": 0.0, "PBEsol": 0.0, "RPBE": 0.0}}, {"defect": "Ag in place of Cu, with one Cu vacancy", "searched": {"PET-MAD": {"starts": 20, "forms": 6, "paths": 13}, "r²SCAN": {"forms": 2, "paths": 2, "further_tops_looked_at": 1}}, "forms": [{"form": "A", "Ag": {"neighbours_A": {"Cu": [2.55, 2.55, 2.55, 2.55, 2.59, 2.59, 2.63, 2.64, 2.64, 2.64, 2.69]}, "next_atom_beyond_those_A": 3.43, "Voronoi_volume_A3": 13.5, "from_the_nearest_Cu_site_A": 0.14, "Bader_charge_e": -0.15}, "emptiest_Cu_site_before_it_was_emptied": {"neighbours_A": {"Cu": [2.53, 2.53, 2.53, 2.53, 2.53, 2.53, 2.53, 2.53, 2.53, 2.53, 2.53, 2.53]}, "next_atom_beyond_those_A": 3.58, "Voronoi_volume_A3": 11.4}, "nearest_atom_to_that_site_now_A": 2.38, "Ag_to_that_A": 2.38, "over_the_lowest_form_eV": {"r²SCAN": 0.0}}, {"form": "B", "Ag": {"neighbours_A": {"Cu": [2.58, 2.59, 2.59, 2.59, 2.59, 2.59, 2.6, 2.6, 2.6, 2.6, 2.6, 2.6]}, "next_atom_beyond_those_A": 3.56, "Voronoi_volume_A3": 12.3, "from_the_nearest_Cu_site_A": 0.02, "Bader_charge_e": -0.17}, "emptiest_Cu_site_before_it_was_emptied": {"neighbours_A": {"Cu": [2.53, 2.53, 2.53, 2.53, 2.53, 2.53, 2.53, 2.53, 2.53, 2.53, 2.53, 2.53]}, "next_atom_beyond_those_A": 3.58, "Voronoi_volume_A3": 11.4}, "nearest_atom_to_that_site_now_A": 2.45, "Ag_to_that_A": 4.36, "over_the_lowest_form_eV": {"r²SCAN": 0.15}}], "lowest_form_over_the_lowest_state_of_Ag_here_eV": {"r²SCAN": 1.0, "PBEsol": 1.11, "RPBE": 0.87}, "main_hops": [{"hop": 1, "between_forms": ["A", "A"], "atoms_that_move_A": [["Ag", 2.24]], "Ag_at_the_top": {"neighbours_A": {"Cu": [2.44, 2.44, 2.44, 2.44, 2.77, 2.77, 2.77, 2.77]}, "next_atom_beyond_those_A": 3.3, "Voronoi_volume_A3": 15.3, "Bader_charge_e": -0.05}, "top_over_its_two_ends_eV": {"r²SCAN": [0.63, 0.63]}, "top_over_the_lowest_form_eV": {"r²SCAN": 0.63}}, {"hop": 2, "between_forms": ["A", "B"], "atoms_that_move_A": [["Cu", 2.43]], "Cu_at_the_top": {"neighbours_A": {"Cu": [2.34, 2.34, 2.34, 2.34]}, "next_atom_beyond_those_A": 2.72, "Voronoi_volume_A3": 14.4, "Bader_charge_e": 0.08}, "top_over_its_two_ends_eV": {"r²SCAN": [0.8, 0.65]}, "top_over_the_lowest_form_eV": {"r²SCAN": 0.8}}], "lowest_route_in_any_direction": {"hops_in_a_repeat": 7, "repeat_A": 2.53, "highest_hop": 2, "migration_barrier_eV": {"r²SCAN": 0.8, "PBEsol": 0.81, "RPBE": 0.69}}}, {"defect": "Ag as an interstitial, or on a site beside an interstitial Cu atom", "not_calculated": "The learned potential put this defect's forms, and any routes that it found, over 1 eV above another's."}], "at_the_interface": [{"defect": "Ag on a site", "searched": {"PET-MAD": {"starts": 26, "forms": 10}, "r²SCAN": {"forms": 6}}, "forms": [{"form": "A", "Ag": {"height_A": -2.96, "neighbours_A": {"Cu": [2.56, 2.58, 2.58, 2.58, 2.58, 2.59, 2.61, 2.61, 2.62, 2.62, 2.63, 2.64]}, "next_atom_beyond_those_A": 3.43, "Voronoi_volume_A3": 12.4, "from_the_nearest_Cu_site_A": 0.03, "Bader_charge_e": -0.16}, "over_the_lowest_form_eV": {"r²SCAN": 0.0}}, {"form": "B", "Ag": {"height_A": -2.98, "neighbours_A": {"Cu": [2.55, 2.56, 2.58, 2.58, 2.59, 2.59, 2.59, 2.61, 2.62, 2.62, 2.63, 2.64]}, "next_atom_beyond_those_A": 3.44, "Voronoi_volume_A3": 12.4, "from_the_nearest_Cu_site_A": 0.04, "Bader_charge_e": -0.17}, "over_the_lowest_form_eV": {"r²SCAN": 0.03}}, {"form": "C", "Ag": {"height_A": -2.98, "neighbours_A": {"Cu": [2.58, 2.58, 2.58, 2.59, 2.59, 2.59, 2.6, 2.6, 2.6, 2.6, 2.61, 2.61]}, "next_atom_beyond_those_A": 3.57, "Voronoi_volume_A3": 12.3, "from_the_nearest_Cu_site_A": 0.01, "Bader_charge_e": -0.17}, "over_the_lowest_form_eV": {"r²SCAN": 0.04}}], "lowest_form_over_the_lowest_state_of_Ag_here_eV": {"r²SCAN": 0.0, "PBEsol": 0.0, "RPBE": 0.0}}, {"defect": "Ag in place of Cu, with one Cu vacancy", "searched": {"PET-MAD": {"starts": 240, "forms": 208, "paths": 238}, "r²SCAN": {"forms": 31, "paths": 21, "further_tops_looked_at": 7}}, "forms": [{"form": "A", "Ag": {"height_A": -2.81, "neighbours_A": {"Cu": [2.55, 2.56, 2.57, 2.58, 2.58, 2.59, 2.61, 2.67, 2.67, 2.67, 2.73]}, "next_atom_beyond_those_A": 3.19, "Voronoi_volume_A3": 13.7, "from_the_nearest_Cu_site_A": 0.22, "Bader_charge_e": -0.12}, "emptiest_Cu_site_before_it_was_emptied": {"height_A": -0.87, "neighbours_A": {"C": [2.27, 2.46, 2.89], "Cu": [2.42, 2.49, 2.49, 2.54, 2.56, 2.57, 2.58, 2.6, 2.61], "Si": [2.71]}, "next_atom_beyond_those_A": 3.08, "Voronoi_volume_A3": 11.4}, "nearest_atom_to_that_site_now_A": 2.28, "Ag_to_that_A": 2.34, "over_the_lowest_form_eV": {"r²SCAN": 0.0}}, {"form": "B", "Ag": {"height_A": -2.86, "neighbours_A": {"Cu": [2.52, 2.55, 2.55, 2.56, 2.59, 2.6, 2.61, 2.63, 2.66, 2.67, 2.69]}, "next_atom_beyond_those_A": 3.24, "Voronoi_volume_A3": 13.5, "from_the_nearest_Cu_site_A": 0.13, "Bader_charge_e": -0.14}, "emptiest_Cu_site_before_it_was_emptied": {"height_A": -0.91, "neighbours_A": {"C": [2.29, 2.49, 2.94], "Cu": [2.43, 2.47, 2.47, 2.52, 2.55, 2.56, 2.57, 2.57, 2.61], "Si": [2.51]}, "next_atom_beyond_those_A": 3.51, "Voronoi_volume_A3": 11.3}, "nearest_atom_to_that_site_now_A": 2.29, "Ag_to_that_A": 2.46, "over_the_lowest_form_eV": {"r²SCAN": 0.02}}, {"form": "C", "Ag": {"height_A": -2.86, "neighbours_A": {"Cu": [2.52, 2.54, 2.55, 2.57, 2.62, 2.62, 2.63, 2.63, 2.64, 2.68, 2.69]}, "next_atom_beyond_those_A": 3.28, "Voronoi_volume_A3": 13.6, "from_the_nearest_Cu_site_A": 0.22, "Bader_charge_e": -0.13}, "emptiest_Cu_site_before_it_was_emptied": {"height_A": -0.87, "neighbours_A": {"C": [2.27, 2.46, 2.89], "Cu": [2.42, 2.49, 2.49, 2.54, 2.56, 2.57, 2.58, 2.6, 2.61], "Si": [2.71]}, "next_atom_beyond_those_A": 3.08, "Voronoi_volume_A3": 11.4}, "nearest_atom_to_that_site_now_A": 2.15, "Ag_to_that_A": 2.5, "over_the_lowest_form_eV": {"r²SCAN": 0.06}}, {"form": "D", "Ag": {"height_A": -0.95, "neighbours_A": {"C": [2.31, 2.75, 2.82], "Cu": [2.51, 2.53, 2.54, 2.6, 2.6, 2.61, 2.64, 2.69], "Si": [2.93, 2.98]}, "next_atom_beyond_those_A": 3.3, "Voronoi_volume_A3": 13.2, "from_the_nearest_Cu_site_A": 0.46, "Bader_charge_e": 0.09}, "emptiest_Cu_site_before_it_was_emptied": {"height_A": -0.96, "neighbours_A": {"C": [2.04], "Cu": [2.42, 2.47, 2.5, 2.54, 2.55, 2.56, 2.56, 2.56, 2.57], "Si": [2.71]}, "next_atom_beyond_those_A": 3.01, "Voronoi_volume_A3": 11.3}, "nearest_atom_to_that_site_now_A": 2.01, "Ag_to_that_A": 2.15, "over_the_lowest_form_eV": {"r²SCAN": 0.44}}, {"form": "E", "Ag": {"height_A": -1.02, "neighbours_A": {"C": [2.21, 2.93], "Cu": [2.5, 2.53, 2.53, 2.58, 2.58, 2.59, 2.72, 2.77], "Si": [2.78]}, "next_atom_beyond_those_A": 3.24, "Voronoi_volume_A3": 13.6, "from_the_nearest_Cu_site_A": 0.23, "Bader_charge_e": 0.04}, "emptiest_Cu_site_before_it_was_emptied": {"height_A": -0.96, "neighbours_A": {"C": [2.04], "Cu": [2.43, 2.46, 2.53, 2.54, 2.54, 2.54, 2.55, 2.55, 2.6]}, "next_atom_beyond_those_A": 2.83, "Voronoi_volume_A3": 11.3}, "nearest_atom_to_that_site_now_A": 1.76, "Ag_to_that_A": 2.76, "over_the_lowest_form_eV": {"r²SCAN": 0.47}}], "lowest_form_over_the_lowest_state_of_Ag_here_eV": {"r²SCAN": 0.42, "PBEsol": 0.57, "RPBE": 0.33}, "main_hops": [{"hop": 1, "between_forms": ["one that isn't listed", "one that isn't listed"], "atoms_that_move_A": [["Cu", 2.89]], "Cu_at_the_top": {"height_A": -0.81, "neighbours_A": {"C": [2.22, 2.31], "Cu": [2.28, 2.32, 2.43, 2.75, 2.81], "Si": [2.5]}, "next_atom_beyond_those_A": 3.1, "Voronoi_volume_A3": 13.8, "Bader_charge_e": 0.33}, "top_over_the_lowest_form_eV": {"r²SCAN": 0.8}}, {"hop": 2, "between_forms": ["one that isn't listed", "one that isn't listed"], "atoms_that_move_A": [["Cu", 2.58]], "Cu_at_the_top": {"height_A": -0.94, "neighbours_A": {"C": [2.08], "Cu": [2.28, 2.37, 2.38, 2.59, 2.69], "Si": [2.59]}, "next_atom_beyond_those_A": 2.9, "Voronoi_volume_A3": 13.9, "Bader_charge_e": 0.26}, "top_over_the_lowest_form_eV": {"r²SCAN": 0.84}}, {"hop": 3, "between_forms": ["one that isn't listed", "D"], "atoms_that_move_A": [["Cu", 2.56]], "Cu_at_the_top": {"height_A": -0.91, "neighbours_A": {"C": [2.05], "Cu": [2.32, 2.35, 2.36]}, "next_atom_beyond_those_A": 2.71, "Voronoi_volume_A3": 13.7, "Bader_charge_e": 0.27}, "top_over_the_lowest_form_eV": {"r²SCAN": 0.84}}, {"hop": 4, "between_forms": ["D", "E"], "atoms_that_move_A": [["Ag", 2.37]], "Ag_at_the_top": {"height_A": -1.04, "neighbours_A": {"C": [2.17], "Cu": [2.42, 2.42, 2.47, 2.66, 2.67]}, "next_atom_beyond_those_A": 2.97, "Voronoi_volume_A3": 15.0, "Bader_charge_e": 0.09}, "top_over_its_two_ends_eV": {"r²SCAN": [0.44, 0.4]}, "top_over_the_lowest_form_eV": {"r²SCAN": 0.88}}], "lowest_route_along_[-101]": {"hops_in_a_repeat": 27, "repeat_A": {"[-101]": 2.53, "[1-21]": 8.76}, "highest_hop": 4, "migration_barrier_eV": {"r²SCAN": 0.88, "PBEsol": 0.96, "RPBE": 0.72}}, "lowest_route_along_[1-21]": {"hops_in_a_repeat": 27, "repeat_A": {"[-101]": 2.53, "[1-21]": 8.76}, "highest_hop": 4, "migration_barrier_eV": {"r²SCAN": 0.88, "PBEsol": 0.96, "RPBE": 0.72}}}, {"defect": "Ag as an interstitial, or on a site beside an interstitial Cu atom", "not_calculated": "The learned potential put this defect's forms, and any routes that it found, over 1 eV above another's."}], "result": {"in the perfect crystal": {"carried_in_r²SCAN_by": "Ag in place of Cu, with one Cu vacancy", "activation_energy_eV": {"r²SCAN": 1.8, "PBEsol": 1.92, "RPBE": 1.56}}, "along [-101]": {"carried_in_r²SCAN_by": "Ag in place of Cu, with one Cu vacancy", "activation_energy_eV": {"r²SCAN": 1.29, "PBEsol": 1.52, "RPBE": 1.05}}, "along [1-21]": {"carried_in_r²SCAN_by": "Ag in place of Cu, with one Cu vacancy", "activation_energy_eV": {"r²SCAN": 1.29, "PBEsol": 1.52, "RPBE": 1.05}}, "segregation_energy_eV_negative_if_bound": {"r²SCAN": -0.04, "PBEsol": -0.04, "RPBE": -0.09}, "easiest_top_over_the_lowest_state_in_the_perfect_crystal_eV": {"r²SCAN": 1.25, "PBEsol": 1.49, "RPBE": 0.96}, "easiest_direction_less_the_perfect_crystal_eV": {"r²SCAN": -0.51, "PBEsol": -0.4, "RPBE": -0.51}, "agreement": "The methods agree on the sign. In r²SCAN, PBEsol and RPBE the activation energy is lower along the interface. They span 0.11 eV, or 22% of the largest.", "with_the_segregation_energy_counted": {"about": "That difference plus the segregation energy is the change in the activation energy of the flux of Ag, while it's dilute and in equilibrium with the perfect crystal. A strongly bound one soon fills its sites, and then gains less.", "easiest_direction_less_the_perfect_crystal_eV": {"r²SCAN": -0.55, "PBEsol": -0.43, "RPBE": -0.6}, "agreement": "The methods agree on the sign. In r²SCAN, PBEsol and RPBE that flux has a lower activation energy along the interface. They span 0.17 eV, or 28% of the largest."}, "log10_rates": {"about": "The common logarithm of (kT/h) exp(−E/kT), per second, with that activation energy as E. The prefactor is assumed, and entropies and correlation are left out, so it may be off by a few powers of ten.", "at_100_C": {"easiest direction": {"r²SCAN": -4.5, "PBEsol": -7.6, "RPBE": -1.3, "spread": 6.3}, "perfect crystal": {"r²SCAN": -11.4, "PBEsol": -13.0, "RPBE": -8.2, "spread": 4.8}}, "at_400_C": {"easiest direction": {"r²SCAN": 3.5, "PBEsol": 1.8, "RPBE": 5.3, "spread": 3.5}, "perfect crystal": {"r²SCAN": -0.3, "PBEsol": -1.2, "RPBE": 1.5, "spread": 2.7}}}}, "structures": {"of": "Ag in place of Cu, with one Cu vacancy, at the interface, relaxed in r²SCAN", "cell_A": [[8.8487, 2.1895, 0.0], [-6.3205, 6.5684, 0.0], [0.0, 0.0, 24.6943]], "interface_at_z_A": 12.35, "symbols": "C C C C C C C C C Si Si Si Si Si Si Si Si Si Cu Cu Cu Cu Cu Cu Cu Cu Cu Cu Cu Cu Cu C C C C C C C C C Si Si Si Si Si Si Si Si Si C C C C C C C C C Si Si Si Si Si Si Si Si Si C C C C C C C C C Si Si Si Si Si Si Si Si Si Cu Cu Cu Cu Cu Cu Cu Cu Cu Cu Cu Cu Cu Cu Cu Cu Cu Cu Cu Cu Cu Cu Cu Cu Cu Cu Cu Cu Cu Cu Cu Cu Cu Cu Cu Cu Cu Cu Cu Cu Cu Cu Cu Cu Cu Cu Cu Cu Cu Cu Cu Cu Cu Cu Cu Cu Cu Cu Cu Cu Cu Cu Cu Cu Cu Cu Cu Cu Cu Cu Cu Cu Cu Cu Cu Cu Ag", "lowest_form_A": [[4.63, 6.55, 20.83], [0.0, 0.0, 20.83], [1.68, 5.85, 20.83], [-2.1, 2.19, 20.83], [5.89, 1.47, 20.83], [-1.26, 5.11, 20.84], [3.79, 3.65, 20.83], [-3.38, 7.29, 20.83], [0.86, 2.93, 20.83], [-2.52, 3.89, 21.5], [-4.64, 6.06, 21.48], [3.36, 5.35, 21.5], [-0.4, 1.71, 21.48], [1.25, 7.56, 21.48], [0.43, 4.63, 21.5], [5.48, 3.18, 21.5], [-1.69, 6.81, 21.5], [2.54, 2.43, 21.5], [5.08, 4.35, 23.7], [3.79, 6.54, 23.66], [0.0, 0.0, 23.53], [-1.2, 2.2, 23.7], [-2.51, 4.33, 23.79], [-3.81, 6.51, 23.7], [1.3, 2.2, 23.66], [0.04, 4.42, 23.79], [-1.32, 6.58, 23.79], [3.76, 2.18, 23.7], [2.54, 4.41, 23.7], [1.23, 6.62, 23.7], [6.3, 2.21, 23.66], [-0.42, 8.01, 13.27], [3.79, 3.7, 13.23], [2.94, 0.74, 13.28], [1.7, 5.84, 13.31], [0.83, 2.95, 13.3], [-0.0, 0.01, 13.34], [-1.26, 5.11, 13.24], [6.73, 4.39, 13.3], [-4.2, 4.41, 13.3], [1.26, 7.55, 13.88], [5.46, 3.16, 13.84], [-1.71, 6.82, 13.87], [3.39, 5.38, 13.91], [2.55, 2.45, 13.82], [-4.63, 6.1, 13.89], [0.42, 4.64, 13.91], [-0.43, 1.71, 13.89], [-2.53, 3.9, 13.9], [5.47, 3.17, 15.77], [3.38, 5.37, 15.8], [2.53, 2.45, 15.76], [1.26, 7.54, 15.8], [0.42, 4.63, 15.8], [-0.43, 1.72, 15.8], [-1.69, 6.81, 15.78], [-2.52, 3.9, 15.8], [-4.63, 6.09, 15.8], [7.16, 2.68, 16.4], [5.06, 4.87, 16.41], [4.21, 1.95, 16.4], [2.95, 7.07, 16.42], [2.11, 4.14, 16.41], [1.27, 1.23, 16.4], [-0.0, 6.34, 16.42], [-0.84, 3.41, 16.42], [-2.95, 5.6, 16.42], [5.06, 4.87, 18.31], [2.95, 7.06, 18.32], [2.11, 4.14, 18.31], [7.16, 2.68, 18.31], [-0.0, 6.33, 18.31], [-0.84, 3.41, 18.32], [4.21, 1.95, 18.3], [-2.95, 5.6, 18.31], [1.27, 1.23, 18.3], [-2.1, 2.19, 18.94], [4.63, 6.57, 18.93], [3.79, 3.65, 18.93], [0.0, 0.01, 18.92], [1.68, 5.85, 18.93], [0.85, 2.92, 18.93], [5.89, 1.47, 18.93], [-1.26, 5.11, 18.94], [-3.37, 7.3, 18.93], [6.34, 3.66, 1.09], [5.05, 5.82, 1.11], [-5.06, 5.82, 1.05], [0.03, 1.44, 1.05], [-1.24, 3.64, 1.12], [-2.53, 5.82, 1.12], [2.55, 1.44, 1.09], [1.29, 3.63, 1.11], [0.01, 5.84, 1.12], [5.07, 1.47, 1.11], [3.8, 3.64, 1.11], [2.52, 5.83, 1.09], [1.27, 8.04, 1.05], [7.61, 2.91, 3.13], [-2.51, 2.9, 3.16], [-3.78, 5.09, 3.16], [1.28, 0.71, 3.13], [0.03, 2.89, 3.15], [-1.24, 5.09, 3.17], [-2.5, 7.28, 3.16], [2.56, 2.89, 3.17], [1.28, 5.09, 3.17], [0.02, 7.29, 3.16], [5.08, 2.92, 3.16], [3.8, 5.09, 3.16], [2.54, 7.28, 3.14], [-2.5, 4.35, 5.22], [-3.76, 6.54, 5.21], [1.3, 2.16, 5.22], [0.03, 4.34, 5.23], [-1.23, 6.54, 5.22], [3.83, 2.16, 5.22], [2.55, 4.34, 5.23], [1.29, 6.54, 5.22], [6.36, 2.17, 5.21], [5.08, 4.36, 5.22], [3.81, 6.54, 5.22], [0.03, -0.03, 5.2], [-1.23, 2.16, 5.21], [-1.24, 3.61, 7.29], [-2.48, 5.8, 7.27], [2.58, 1.41, 7.28], [1.29, 3.6, 7.29], [0.04, 5.79, 7.29], [5.11, 1.43, 7.27], [3.85, 3.62, 7.28], [2.56, 5.79, 7.29], [1.31, 7.99, 7.27], [6.37, 3.63, 7.26], [5.08, 5.82, 7.29], [-5.02, 5.8, 7.27], [0.04, 1.42, 7.27], [-0.02, 2.86, 9.36], [-1.22, 5.05, 9.37], [-2.39, 7.21, 9.32], [1.29, 5.06, 9.38], [0.07, 7.24, 9.35], [5.19, 2.88, 9.32], [3.84, 5.12, 9.38], [2.57, 7.25, 9.34], [7.62, 2.87, 9.34], [-2.54, 2.9, 9.37], [-3.74, 5.12, 9.36], [1.28, 0.66, 9.34], [1.1, 2.16, 11.47], [-0.05, 4.29, 11.46], [-1.17, 6.5, 11.45], [2.53, 4.37, 11.62], [1.36, 6.48, 11.4], [6.29, 2.05, 11.38], [4.95, 4.22, 11.47], [3.91, 6.6, 11.4], [0.01, -0.04, 11.36], [-1.45, 2.12, 11.39], [-2.53, 4.43, 11.46], [-3.67, 6.8, 11.36], [2.64, 2.84, 9.53]], "top_of_the_easiest_route_A": [[4.63, 6.55, 20.83], [0.0, 0.0, 20.83], [1.68, 5.85, 20.83], [-2.1, 2.19, 20.83], [5.89, 1.47, 20.83], [-1.26, 5.11, 20.84], [3.79, 3.65, 20.83], [-3.38, 7.29, 20.83], [0.86, 2.93, 20.83], [-2.52, 3.89, 21.5], [-4.64, 6.06, 21.48], [3.36, 5.35, 21.5], [-0.4, 1.71, 21.48], [1.25, 7.56, 21.48], [0.43, 4.63, 21.5], [5.48, 3.18, 21.5], [-1.69, 6.81, 21.5], [2.54, 2.43, 21.5], [5.08, 4.35, 23.7], [3.79, 6.54, 23.66], [0.0, 0.0, 23.53], [-1.2, 2.2, 23.7], [-2.51, 4.33, 23.79], [-3.81, 6.51, 23.7], [1.3, 2.2, 23.66], [0.04, 4.42, 23.79], [-1.32, 6.58, 23.79], [3.76, 2.18, 23.7], [2.54, 4.41, 23.7], [1.23, 6.62, 23.7], [6.3, 2.21, 23.66], [-0.48, 8.07, 13.29], [3.76, 3.69, 13.28], [2.91, 0.81, 13.37], [1.64, 5.88, 13.33], [0.78, 2.99, 13.28], [-0.05, 0.06, 13.29], [-1.32, 5.16, 13.25], [6.7, 4.43, 13.26], [-4.26, 4.43, 13.31], [1.23, 7.59, 13.88], [5.45, 3.21, 13.9], [-1.74, 6.85, 13.9], [3.33, 5.4, 13.88], [2.46, 2.5, 13.89], [-4.67, 6.13, 13.87], [0.36, 4.68, 13.89], [-0.45, 1.76, 13.88], [-2.57, 3.95, 13.89], [5.45, 3.2, 15.8], [3.34, 5.38, 15.8], [2.49, 2.48, 15.8], [1.23, 7.58, 15.79], [0.38, 4.66, 15.8], [-0.45, 1.74, 15.79], [-1.71, 6.84, 15.8], [-2.55, 3.93, 15.8], [-4.67, 6.12, 15.79], [7.14, 2.71, 16.41], [5.03, 4.9, 16.42], [4.18, 1.98, 16.41], [2.92, 7.09, 16.41], [2.07, 4.18, 16.42], [1.24, 1.25, 16.41], [-0.03, 6.36, 16.42], [-0.87, 3.44, 16.42], [-2.98, 5.63, 16.42], [5.04, 4.88, 18.31], [2.93, 7.08, 18.31], [2.09, 4.16, 18.32], [7.15, 2.7, 18.31], [-0.02, 6.35, 18.32], [-0.85, 3.43, 18.32], [4.19, 1.97, 18.31], [-2.97, 5.61, 18.31], [1.25, 1.24, 18.31], [-2.12, 2.21, 18.94], [4.62, 6.58, 18.93], [3.78, 3.67, 18.93], [-0.01, 0.02, 18.93], [1.67, 5.86, 18.94], [0.83, 2.94, 18.94], [5.88, 1.48, 18.94], [-1.28, 5.13, 18.94], [-3.39, 7.31, 18.93], [6.38, 3.61, 1.09], [5.1, 5.77, 1.11], [-5.01, 5.77, 1.05], [0.08, 1.4, 1.04], [-1.19, 3.6, 1.12], [-2.47, 5.78, 1.12], [2.6, 1.39, 1.08], [1.34, 3.58, 1.1], [0.05, 5.8, 1.12], [5.12, 1.43, 1.12], [3.86, 3.59, 1.1], [2.57, 5.78, 1.08], [1.32, 7.99, 1.05], [7.7, 2.82, 3.12], [-2.42, 2.82, 3.16], [-3.69, 5.0, 3.15], [1.38, 0.62, 3.12], [0.12, 2.8, 3.14], [-1.15, 5.01, 3.18], [-2.4, 7.2, 3.16], [2.65, 2.8, 3.15], [1.38, 5.0, 3.15], [0.12, 7.21, 3.16], [5.18, 2.83, 3.17], [3.89, 4.99, 3.15], [2.64, 7.19, 3.12], [-2.37, 4.24, 5.23], [-3.61, 6.42, 5.2], [1.43, 2.02, 5.18], [0.16, 4.22, 5.21], [-1.08, 6.42, 5.23], [3.98, 2.04, 5.22], [2.69, 4.21, 5.21], [1.43, 6.41, 5.2], [6.5, 2.05, 5.22], [5.22, 4.23, 5.23], [3.95, 6.39, 5.18], [0.17, -0.16, 5.17], [-1.11, 2.04, 5.19], [-1.04, 3.45, 7.28], [-2.28, 5.66, 7.31], [2.76, 1.25, 7.25], [1.48, 3.42, 7.26], [0.24, 5.63, 7.28], [5.29, 1.27, 7.31], [4.01, 3.45, 7.3], [2.75, 5.61, 7.25], [1.49, 7.82, 7.26], [6.52, 3.46, 7.3], [5.29, 5.65, 7.29], [-4.83, 5.59, 7.18], [0.18, 1.26, 7.19], [0.28, 2.61, 9.31], [-0.92, 4.85, 9.37], [-2.23, 7.07, 9.4], [2.8, 2.64, 9.35], [1.58, 4.8, 9.32], [0.29, 7.02, 9.34], [5.32, 2.7, 9.4], [4.1, 4.9, 9.35], [2.81, 7.01, 9.31], [7.82, 2.66, 9.32], [-2.23, 2.71, 9.37], [-3.48, 4.92, 9.35], [1.43, 0.42, 9.09], [0.57, 3.8, 11.41], [-0.9, 6.23, 11.45], [4.38, 2.03, 11.67], [3.04, 4.05, 11.4], [1.64, 6.11, 11.36], [6.66, 1.82, 11.39], [5.51, 4.24, 11.47], [4.25, 6.44, 11.37], [0.16, -0.38, 11.34], [-0.93, 1.86, 11.42], [-2.05, 4.16, 11.45], [2.27, 0.91, 11.3]]}, "notes_on_the_results": {"doubts": ["For Ag in place of Cu, with one Cu vacancy, at the interface: at its highest point in either direction the two sides have sheared by 0.4 Å, which one defect couldn't do to a wide interface, so that barrier may depend on the cell's width."]}, "run_times": ["search for forms and paths on the learned potential PET-MAD, 16 runs (107 to 163 atoms): 2 to 5,897 s each on 8 vCPUs (AMD EPYC, Intel Xeon).", "search for forms and paths on the learned potential PET-MAD, 2 runs (162 to 164 atoms): 2,599 to 9,277 s each on 16 vCPUs (Intel Xeon).", "force constants on the learned potential PET-MAD, from which DFT's optimiser starts, 34 runs (162 to 163 atoms): 49 to 172 s each on 8 vCPUs (AMD EPYC, Intel Xeon).", "r²SCAN relaxations of forms, paths and saddles in the DFT code, 11 runs (107 to 163 atoms): 112 to 866 s each on 8 vCPUs (AMD EPYC, AMD EPYC 9755).", "r²SCAN relaxations of forms, paths and saddles in the DFT code, 34 runs (162 to 163 atoms): 9 to 67 s each on one H100.", "r²SCAN single point, with a search for lower electronic states, in the DFT code, 4 runs (108 to 163 atoms): 371 to 1,020 s each on 16 vCPUs (AMD EPYC, AMD EPYC 9755, Intel Xeon 6975P-C).", "PBEsol stresses of the perfect crystal, for its lattice, in the DFT code (1 atoms): 4 s on 16 vCPUs (AMD EPYC).", "PBEsol single point, with a search for lower electronic states, in the DFT code, 6 runs (162 to 163 atoms): 25 to 32 s each on one H100.", "RPBE stresses of the perfect crystal, for its lattice, in the DFT code (1 atoms): 5 s on 16 vCPUs (AMD EPYC).", "RPBE single point, with a search for lower electronic states, in the DFT code, 6 runs (162 to 163 atoms): 26 to 37 s each on one H100.", "r²SCAN single point, with a search for lower electronic states, in the DFT code, 10 runs (162 to 163 atoms): 42 to 58 s each on one H100.", "PBEsol single point, with a search for lower electronic states, in the DFT code (163 atoms): 26 s on one H200.", "RPBE single point, with a search for lower electronic states, in the DFT code (163 atoms): 27 s on one H200.", "r²SCAN single point, with a search for lower electronic states, in the DFT code, 5 runs (107 to 108 atoms): 30 to 40 s each on one H200.", "PBEsol single point, with a search for lower electronic states, in the DFT code, 4 runs (107 to 108 atoms): 364 to 660 s each on 8 vCPUs (AMD EPYC, AMD EPYC 9755).", "RPBE single point, with a search for lower electronic states, in the DFT code, 4 runs (107 to 108 atoms): 389 to 1,210 s each on 8 vCPUs (AMD EPYC, AMD EPYC 9755, Intel Xeon 6975P-C, Intel Xeon Platinum 8375C)."]}